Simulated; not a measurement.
{"formula": "Ca5CrN5", "space_group": "Pbcm", "property": "effective masses", "method": {"name": "r²SCAN without spin–orbit coupling or phonons, as the bare bands' conductivity masses, averaged over each edge's carriers at 300 K", "program": "The DFT code and BoltzTraP2 26.3.1"}, "notes": ["A carrier's mass is the harmonic mean over directions.", "The distance to the next band is the least at one k-point, among the states within 0.1 eV of the edge.", "The moments are held in their order, which a real crystal may have lost at 300 K. Another order, even of nearly the same energy, can halve or double a heavy mass.", "Values are capped at 50 mₑ. A heavier mass is only rough, and the interpolation's noise can make it far too light.", "Coordinates of k are in the reciprocal axes of the conventional cell.", "The remaining notes are on the crystal's structure and ground state.", "r²SCAN can choose the wrong magnetic order, or give one to a crystal that really has none."], "caution": "Some of these results are doubtful; see the notes after them.", "values": {"electron_mass_mₑ": 5.5, "electron_masses_by_direction_mₑ": {"along a": 3.0, "along c": 4.8, "along b": "over 50"}, "electron_density_of_states_mass_mₑ": 8.0, "effective_density_of_conduction_states_at_300_K_per_cm3": 5.7e+20, "conduction_bottom_at": "zone-boundary point k = (0.5, 0, 0.5)", "distance_to_the_next_conduction_band_of_its_spin_eV": 0.0, "hole_mass_mₑ": 7.7, "hole_masses_by_direction_mₑ": {"along c": 3.7, "along a": 9.1, "along b": "over 50"}, "hole_density_of_states_mass_mₑ": 8.6, "effective_density_of_valence_states_at_300_K_per_cm3": 6.3e+20, "valence_top_at": "near k = (0, 0, 0.31)", "distance_to_the_next_valence_band_of_its_spin_eV": 0.0}, "structure": {"cell": {"a": 5.999, "b": 16.515, "c": 6.717}, "sites": [["Ca", "4c", 0.0432, 0.25, 0], ["Ca", "4d", 0.1842, 0.0805, 0.25], ["Ca", "4d", 0.4924, 0.7375, 0.25], ["Ca", "8e", 0.2972, 0.5769, 0.007], ["Cr", "4d", 0.2841, 0.4066, 0.25], ["N", "4d", 0.005, 0.4407, 0.25], ["N", "4d", 0.1382, 0.6736, 0.25], ["N", "4d", 0.4774, 0.4879, 0.25], ["N", "8e", 0.3576, 0.1542, 0.5304]], "relaxed_in": "r²SCAN", "starting_structure": "a guess, made by putting other elements into another crystal's structure, and relaxing or resizing it with learned potentials"}, "ground_state": {"method": "r²SCAN", "program": "dft", "energy_above_hull_meV_per_atom": 9, "magnetic_order": "antiferromagnetic", "kind_of_order_is_decided_in_this_method": false}, "notes_on_the_results": {"notes": ["Electrons, whose edge lies at the zone-boundary point k = (0.5, 0, 0.5): 3.02 mₑ along a, 4.75 along c and over 2500 along b, with a harmonic mean of 5.54. Their density-of-states mass, with all bands and valleys, is 8.01 mₑ. Two bands of one spin meet at the edge, to within 5 meV.", "Holes, whose edge lies at a point near k = (0, 0, 0.31): 3.69 mₑ along c, 9.09 along a and 160 along b, with a harmonic mean of 7.74. Their density-of-states mass, with all bands and valleys, is 8.62 mₑ. At the edge's own wavevector, the next band of its spin lies 0.18 eV lower. Among the states within 0.1 eV of the edge, that vertical distance falls to zero.", "The gap of these bands, 0.18 eV, is well under HSE06's, 1.72, but HSE06 can overstate the gaps of such compounds, so either may be the nearer.", "The real crystal may be a metal, without these band edges.", "The remaining notes are on the crystal's structure and ground state.", "The magnetic order is undecided, since the lowest states are too close to rank with confidence.", "Calculated moments can open a gap as narrow as this crystal's in one that is really a metal, as r²SCAN's do in TaSe₂, though a real gap may also be wider."], "on_the_method": {"known_error": "We have no test on magnets or on bands as narrow as its electrons' and holes', whose masses depend strongly on the functional, and whose real carriers often hop as small polarons."}}, "run_times": {"this_property": ["r²SCAN single point with band energies, 7 runs (44 atoms, 144 k-points, spin-polarised): from 1.8 min (bands at 2 k-points) to 6.5 min (bands at 320 k-points) on 16 vCPUs (AMD EPYC), summing to 29 min.", "BoltzTraP2, band interpolation and Boltzmann transport (44 atoms, 10 bands, 582 irreducible k-points): 11 s on 4 vCPUs (AMD EPYC).", "Together these used 7.6 vCPU-hours."]}}